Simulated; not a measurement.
{"formula": "BaSb2O4", "space_group": "C2/m", "property": "orbital make-up of the electronic states", "method": {"name": "r²SCAN+rVV10, with Löwdin's projections of the states", "program": "our DFT code", "known_error": "In our tests on 61 crystals, our DFT code and VASP agreed within 0.05 eV on a centre and 1 point on a share nine times in ten, but another choice of orbitals often changes a share by 10 to 60% of itself, and typically moves a centre by 0.1 eV, or by 0.3 for an early metal's d and 0.7 for a metal's p."}, "notes": ["Our DFT code projects the states on free atoms' orbitals, made orthogonal by Löwdin's method, and our own script averages over energy, so counts and shares are approximate.", "A shell's centre is the mean energy of the middle 80% of its filled states, over all its element's atoms, and its marks are the means around their 10% and 90% points. Its count includes its share of the bonds, so a formally empty shell has one too.", "What a shell has below the lowest energy that is counted, as in the 2s bands of N, O and F, is left out, so its count can be short.", "Energies are from the valence-band top, and states are counted down to −12 eV, or −17 for Ba 5p and Sb 5s. A shell may have gaps between its marks, so its centre is a mean and needn't be a level. Weight in a distant band can pull a mark far out, and the centre too.", "The shares of the highest filled and the lowest empty state are means over any states that are degenerate with them. Those within 0.3 eV can differ, since a flatter band nearby can outweigh that state.", "The rest of the states lies in shells that aren't named, such as most elements' outer s, or in no orbital, as between the atoms. Most metals' empty p shells aren't projected on, so their neighbours' counts and shares take in part of that weight.", "The empty d shell of Ba is projected on for the shares, and not for the counts.", "The d shell of Ba is wide enough to take in part of the neighbours' states, so its weight in the filled states can be too high.", "These states are calculated without spin–orbit coupling, which would split Ba 5p and Sb 5p.", "The remaining notes are on the crystal's structure and ground state.", "The gap in r²SCAN+rVV10 is typically 20 to 30% too narrow, by our tests."], "values": {"filled_shells": {"Ba 5p": {"electrons_per_atom": 5.9, "centre_eV": -10.43, "lower_mark_eV": -10.7, "upper_mark_eV": -9.1}, "Sb 5s": {"electrons_per_atom": 1.5, "centre_eV": -5.93, "lower_mark_eV": -8.5, "upper_mark_eV": -0.4}, "Sb 5p": {"electrons_per_atom": 1.6, "centre_eV": -2.93, "lower_mark_eV": -5.3, "upper_mark_eV": -0.4}, "O 2p": {"electrons_per_atom": 5.1, "centre_eV": -2.39, "lower_mark_eV": -6.1, "upper_mark_eV": -0.7}}, "shares_within_0.3_eV_of_the_valence_band_top_percent": {"O 2p": 60, "Sb 5s": 18, "Sb 5p": 18, "Ba 5d": 1, "the rest": 3}, "shares_within_0.3_eV_of_the_conduction_band_bottom_percent": {"Sb 5p": 58, "O 2p": 17, "Ba 5d": 5, "Sb 5s": 2, "the rest": 18}, "shares_of_the_highest_filled_state_percent": {"O 2p": 63, "Sb 5s": 18, "Sb 5p": 14, "Ba 5d": 1, "the rest": 4}, "shares_of_the_lowest_empty_state_percent": {"Sb 5p": 58, "O 2p": 15, "Ba 5d": 5, "Sb 5s": 4, "the rest": 18}}, "structure": {"cell": {"a": 19.616, "b": 4.231, "c": 7, "beta": 95.86}, "sites": [["Ba", "4i", 0.2485, 0, 0.2486], ["Sb", "4i", 0.0901, 0, 0.7978], ["Sb", "4i", 0.4104, 0, 0.5788], ["O", "4i", 0.0959, 0, 0.5105], ["O", "4i", 0.185, 0, 0.8947], ["O", "4i", 0.3153, 0, 0.6173], ["O", "4i", 0.398, 0, 0.2879]], "relaxed_in": "r²SCAN+rVV10", "starting_structure": "a guess, made by putting other elements into another crystal's structure, and relaxing or resizing it with learned potentials"}, "ground_state": {"method": "r²SCAN+rVV10", "program": "our DFT code", "energy_above_hull_meV_per_atom": 7, "magnetic_order": "none"}, "notes_on_the_results": {"notes": ["The highest energy at which Ba 5p holds most of the states is −10.14 eV, and the next band begins 1.45 eV above that."]}, "run_times": {"this_property": ["Our DFT code, r²SCAN+rVV10 single point with density of states, 2 runs (14 atoms, 144 k-points, 1,568-point k-mesh for the density of states): 59 to 77 s each on 16 vCPUs (AMD EPYC).", "Of these, the runs added for the analysis of the shells (methods run: r²SCAN+rVV10) used 16 vCPU-minutes.", "Of these, the runs added for the analysis of the band edges (methods run: r²SCAN+rVV10) used 21 vCPU-minutes.", "A calculation may also rest on runs that weren't added for it."]}}